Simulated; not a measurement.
{"formula": "Ba2PtF6", "space_group": "Cmce", "property": "Bader charges", "method": {"name": "r²SCAN, with Bader's analysis of the density", "program": "our DFT code", "known_error": "In our tests on over 100 crystals, our DFT code's and VASP's mean charges of an element differed by 0.01 e in the median, and by about 0.3 e at most, in perchlorates, where our DFT code's match a calculation with all the electrons."}, "notes": ["Sites are numbered by element in the order of the structure's list, and are given only where an element's atoms differ by 0.05 e or more.", "A Bader charge is not an oxidation state: in a salt it's usually smaller, and in an alloy it also counts how the atoms share the space.", "Our own script averages the atoms' charges, and gives any maximum of the density on a bond between two like atoms of a non-metal or metalloid to those atoms.", "The values leave out spin–orbit coupling.", "The remaining notes are on the crystal's structure and ground state.", "In our tests on compounds of Rh, Ir, Pd, Pt or Au with oxygen or a halogen, the gap in r²SCAN was typically 30 to 50% narrower than HSE06's, which may itself be too wide.", "With spin–orbit coupling a gap in r²SCAN is usually too narrow, so it needn't be nearer the real one than the gap without."], "values": {"mean_charges_e": {"Ba": 1.74, "Pt": 1.09, "F": -0.76}, "charges_of_unlike_sites_e": {"F1": -0.85, "F2": -0.72}, "mean_basin_volumes_Å3": {"Ba": 24.3, "Pt": 22.6, "F": 15.4}}, "structure": {"cell": {"a": 16.943, "b": 6.256, "c": 6.25}, "sites": [["Ba", "8d", 0.3393, 0, 0], ["Pt", "4a", 0, 0, 0], ["F", "8e", 0.25, 0.2428, 0.25], ["F", "16g", 0.0852, 0.1538, 0.8458]], "relaxed_in": "r²SCAN", "starting_structure": "a guess, made by putting other elements into another crystal's structure, and relaxing or resizing it with learned potentials"}, "ground_state": {"method": "r²SCAN", "program": "our DFT code", "energy_above_hull_meV_per_atom": 72, "magnetic_order": "none"}, "run_times": {"this_property": ["Our DFT code, r²SCAN single point with Bader charges (18 atoms, 120 k-points): 21 s on 4 vCPUs (AMD EPYC)."]}}